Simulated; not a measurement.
{"formula": "Sr2Sb2O2Te3", "space_group": "C2/m", "property": "lattice thermal conductivity", "of": {"temperature_K": 300}, "method": {"name": "harmonic phonons by finite displacements in r²SCAN+rVV10", "program": "Our DFT code for the forces and phonopy 4.13 for the interpolation, with our own scripts for the force constants and sums", "known_error": "In our tests of r²SCAN, 11 of 136 crystals with a measured structure had an imaginary mode, and in 7 crystals whose lowest mode was at 20i to 73i cm⁻¹, VASP's lay within 9 cm⁻¹ of it."}, "notes": ["Wavevectors q are in the reciprocal axes of the conventional cell.", "The values leave out spin–orbit coupling.", "The remaining notes are on the crystal's structure and ground state.", "Without spin–orbit coupling, a narrow gap in r²SCAN+rVV10 of a compound of Sb, Te, Hg or Tl can be too wide as well as too narrow."], "values": {"conductivity_W_per_m_K": null}, "structure": {"cell": {"a": 13.977, "b": 4.225, "c": 9.596, "beta": 121.16}, "sites": [["Sr", "4i", 0.1167, 0, 0.4064], ["Sb", "4i", 0.3103, 0, 0.8535], ["O", "4i", 0.3122, 0, 0.6483], ["Te", "2a", 0, 0, 0], ["Te", "4i", 0.3706, 0, 0.2849]], "relaxed_in": "r²SCAN+rVV10", "starting_structure": "a guess, made by putting other elements into another crystal's structure, and relaxing or resizing it with learned potentials"}, "ground_state": {"method": "r²SCAN+rVV10", "program": "our DFT code", "energy_above_hull_meV_per_atom": 0, "magnetic_order": "none"}, "notes_on_the_results": {"notes": ["No conductivity was calculated, since the Boltzmann equation needs every phonon to be real.", "There are imaginary modes at 1 of the 6 wavevectors that were calculated. The lowest calculated mode is 11i cm⁻¹ at q = (1, 0, 1/2). It has 91% of its kinetic energy on Te, and moves the atoms mostly along b. Te moves furthest. So the crystal would probably distort at 0 K, unless zero-point motion prevents it. Heat can make such a structure stable, which harmonic phonons can't show."]}, "run_times": {"this_property": ["Our DFT code, r²SCAN+rVV10 single point, 81 runs: from 14 s (9 atoms, 256 k-points) to 83 s (18 atoms, 128 k-points) on 16 vCPUs (AMD EPYC), summing to 48 min.", "Our DFT code, r²SCAN DFPT permittivity and Born charges with their ground state (9 atoms, 189 k-points, further k-points of its own for the field's response): 88 s on 16 vCPUs (AMD EPYC).", "phonopy, phonon spectrum and thermal properties from given force constants (9 atoms): 3 s on 4 vCPUs (AMD EPYC).", "phonopy, phonon density of states from given force constants (9 atoms): 2 s on 4 vCPUs (AMD EPYC).", "Together these used 13 vCPU-hours."]}}